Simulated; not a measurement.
{"formula": "Fr3RbTe2", "space_group": "P-4m2", "property": "relaxed structure and formation energy", "method": {"name": "r²SCAN+rVV10", "program": "dft", "known_error": "On compounds with a large volume per atom in our tests, it missed measured formation enthalpies by 0.06 eV per atom and volumes by 1.7% on average."}, "notes": ["A learned potential took the relaxation's first steps, and DFT finished it. No distortion of lower symmetry was looked for, except any that an order of spins or orbitals brings, so the crystal may be unstable against one.", "The values with spin–orbit coupling rest on a further run, with no atom moved. All the others leave it out.", "The hull is built from a list of measured and predicted phases of these elements, in the same method. Most of those were relaxed by a learned potential and then loosely by DFT, which in a few left the potential's cell as it was.", "A label such as Fr1 counts that element's sites, in the structure's order.", "The formation energy is relative to bcc Fr (a calculated form, as the solid has never been made), bcc Rb and trigonal Te.", "Our list of phases has no other structure of this formula, so none was compared.", "Nearly all the compounds of Fr from which the hull is built are copies of like elements' compounds, so a missing competing phase is likelier than usual.", "Francium has no stable isotope, so this crystal is radioactive.", "The gap in r²SCAN+rVV10 is typically 20 to 30% too narrow, by our tests."], "values": {"formation_energy_eV_per_atom": -1.15, "energy_above_hull_meV_per_atom": 46, "band_gap_eV": 1.61, "gap_is_direct": false, "least_direct_gap_eV": 1.72, "density_g_per_cm3": 4.77, "volume_Å3_per_atom": 58.54, "magnetic_order": "none", "formation_energy_with_spin_orbit_eV_per_atom": -1.154, "band_gap_with_spin_orbit_eV": 1.58, "least_direct_gap_with_spin_orbit_eV": 1.62, "dimensions_of_bonding": 3, "is_polar": false, "nearest_neighbours_Å": {"Fr–Te": 3.81, "Rb–Te": 3.81}, "neighbours": {"Fr1": "4 Te at 3.89 Å [FrTe₄ tetrahedron]", "Fr2": "4 Te at 3.89 Å [FrTe₄ tetrahedron]", "Fr3": "4 Te at 3.81 Å [FrTe₄ tetrahedron]", "Rb": "4 Te at 3.81 Å [RbTe₄ tetrahedron]", "Te": "6 Fr (2 at 3.81 and 4 at 3.89 Å) and 2 Rb at 3.81 Å [TeFr₆Rb₂ cube]"}, "lowest_mixture_of_other_formulas": [{"formula": "Fr2Te", "space_group": "Pnma", "share_of_atoms": 0.5, "formation_energy_eV_per_atom": -1.177, "structure_is_by_analogy": true}, {"formula": "FrRbTe", "space_group": "Pnma", "share_of_atoms": 0.5, "formation_energy_eV_per_atom": -1.214, "structure_is_by_analogy": true}], "energy_above_that_mixture_meV_per_atom": 46}, "structure": {"cell": {"a": 6.288, "c": 8.882}, "sites": [["Fr", "1a", 0, 0, 0], ["Fr", "1b", 0.5, 0.5, 0], ["Fr", "1c", 0.5, 0.5, 0.5], ["Rb", "1d", 0, 0, 0.5], ["Te", "2g", 0, 0.5, 0.2584]], "relaxed_in": "r²SCAN+rVV10", "before_relaxation": {"source": "a guess, made by putting other elements into another crystal's structure, with its cell estimated from like compounds, by learned potentials and a fit to DFT's volumes", "space_group": "P-4m2", "cell": {"a": 6.354, "c": 8.989}, "sites": [["Fr", "1a", 0, 0, 0], ["Fr", "1b", 0.5, 0.5, 0], ["Fr", "1c", 0.5, 0.5, 0.5], ["Rb", "1d", 0, 0, 0.5], ["Te", "2g", 0, 0.5, 0.2567]]}}, "notes_on_the_results": {"notes": ["The relaxed crystal is itself among the listed phases, one built by analogy with a form of Cs₃RbTe₂.", "No moments survive from a start with parallel spins.", "The band gap is indirect, from M to Γ. The least direct gap lies at Γ."]}, "run_times": {"relaxation_and_ground_state": ["The learned potential PET-MAD, first guess at the structure, which DFT may not use (6 atoms): 12 s on 4 vCPUs (Intel Xeon).", "r²SCAN+rVV10 single point, 2 runs (6 atoms, 36 k-points): 23 s and 69 s (spin-polarised) on 4 vCPUs (Intel Xeon).", "r²SCAN+rVV10 relaxation, 2 runs (6 atoms): 59 s (108 k-points, 2 steps) and 86 s (36 k-points, 6 steps) on 4 vCPUs (Intel Xeon).", "r²SCAN+rVV10 single point with band energies, 2 runs (6 atoms, 36 k-points): 46 s (bands at 20 k-points) and 67 s (bands at 42 k-points) on 4 vCPUs (Intel Xeon).", "r²SCAN+rVV10+SOC single point with band energies (6 atoms, 36 k-points, bands at 11 k-points): 92 s on 16 vCPUs (Intel Xeon).", "Together these used 49 vCPU-minutes."]}}